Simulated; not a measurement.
{"property": "how strain changes a point defect's energies", "host": "β-Si3N4", "formula": "Si3N4", "defect": "C on a site of Si paired with C on a site of Si", "symbol": "C_Si–C_Si", "method": "Plane-wave PAW DFT, in a supercell of 168 sites with one k-point away from Γ, Gaussian smearing of 0.01 eV and no symmetry, at 0 K and without vibrations, dispersion or spin–orbit coupling. Each charge starts from its own lowest site, structure and spin, which a search of many sites, rebonded shapes and random moves had found in r²SCAN and HSE06, without strain and with an older build. HSE06 relaxed the atoms to 0.005 eV/Å without strain, and to 0.01 at each strain of the series. DD-r²SCAN and r²SCAN each moved the atoms again, without strain. Each method has its own lattice and elastic constants, and its cutoff's middle is 510 eV in HSE06, 570 eV in DD-r²SCAN and 570 eV in r²SCAN. DD-r²SCAN is a dielectric-dependent global hybrid on r²SCAN, whose 24.8% of exact exchange is the inverse of r²SCAN's optical permittivity. Each relaxed cell was searched for lower electronic states, with an open shell's net spin held. A strained one starts from the unstrained structure and magnetic order, so another form may come lower under strain. Dipoles come from the stress less the perfect supercell's, averaged over the defect's own symmetry. Charged formation energies have Kumagai and Oba's correction, with r²SCAN's static permittivity and its slope in the strain. Their dipoles take the band edge's own slope, in place of the program's estimated offset.", "known_error": "Against measurements, and as a share of their mean size, HSE06 missed the volumes of 12 dopants in Si, Ge, GaAs and diamond by 20% on average, the pressure shifts of 16 levels in Si, Ge, GaAs and InP by 19%, and the traceless dipoles of 6 defects in Si and diamond by 26%, with every clear sign right. Most of those levels' shifts are largely the band's own. No other host was checked, and so no oxide or nitride.", "definitions": "Strain and stress are positive in tension. The conventional cell's a lies along x and its b in the plane of x and y, and tensors are listed as xx, yy, zz, yz, xz and xy. The elastic dipole is minus the formation energy's slope in the strain, with the atoms' chemical potentials fixed. The relaxation volume is that energy's slope in the pressure, where 1 Å³ is 6.24 meV/GPa. It's the crystal's change of volume at a fixed number of sites. An atom's listed neighbours are only its nearest, and may leave out bonds that are over about a tenth longer. A charged defect's values depend on where its electrons go, and have the Fermi level tied to the valence band's top unless they name the conduction band. Where a strain splits either edge, dipoles and slopes take its mean, while the series takes the highest valence state and the lowest conduction one. Under biaxial strain the crystal is a film on the named plane with a free face, and under uniaxial stress a bar along the named direction with free sides, both by linear elasticity. Slopes are for the printed orientation under each equivalent plane or direction. The series takes at each sign the one that lowers the energy most, as if the defect could turn. Each charge is oriented and turned by itself, so the difference of two charges' printed slopes needn't be a level's. The values hold only for the printed form and its copies under the host's symmetry. Any form on an unlike site or along an unlike bond wasn't strained, though it can lie close in energy and have slopes of the other sign.", "notes": ["At the charge 0: In the search this pair lay above its separated parts at every Fermi level, so it isn't bound, and would last only while they can't move.", "By the search it can also take the charge -4, at which it wasn't strained.", "All the methods share a supercell and k-point that needn't have the host's symmetry. Where an unpaired electron has nearly equal orbitals to choose from, that can pick one or turn the dipole."], "host_crystal": {"space_group": "P6_3/m", "a_b_c_Å": {"HSE06": [7.598, 7.598, 2.903], "DD-r²SCAN": [7.566, 7.566, 2.892], "r²SCAN": [7.605, 7.605, 2.906]}, "volume_per_atom_Å3": {"HSE06": 10.36, "DD-r²SCAN": 10.24, "r²SCAN": 10.4}, "bulk_modulus_GPa": {"HSE06": 257, "DD-r²SCAN": 269, "r²SCAN": 254}, "elastic_constants_in_HSE06_GPa": {"C11": 439, "C12": 199, "C13": 116, "C33": 571, "C44": 109, "C66": 120}, "band_gap_eV": {"HSE06": 5.78, "DD-r²SCAN": 7.01, "r²SCAN": 4.99}, "gap_under_pressure_meV_per_GPa": {"HSE06": 13.8, "DD-r²SCAN": 14.1, "r²SCAN": 14.4}, "dipole_to_add_per_unit_charge_for_the_conduction_band_in_HSE06_eV": [-4.3, -4.3, 21.1, 0.0, 0.0, 0.0]}, "states": [{"charge": 1, "net_spin_μB": 1, "structure_in_HSE06": {"point_group_within_0.04_Å": "m", "in_words": "One C has 3 N at 1.36 to 1.40 Å, and lies 0.69 Å from a site of Si, which in the perfect crystal has 4 neighbours at a mean 1.73 Å. One C has 4 N at 1.46 to 1.53 Å, and lies 0.15 Å from a site of Si, which in the perfect crystal has 4 neighbours at a mean 1.73 Å. The host's other largest moves are N by 0.38 Å, N by 0.34 Å and N by 0.33 Å. The largest moments, in μB, are 0.70 on N.", "nearest_atoms_Å": ["C -0.90 -1.61 0.00", "C 0.91 1.61 0.00", "N 0.45 -1.74 0.00", "N -1.59 -1.59 -1.21", "N -1.59 -1.59 1.22", "N -0.43 1.01 0.00", "N 0.80 3.11 -0.01", "N 1.62 1.13 -1.26", "N 1.62 1.14 1.26"]}, "Bader_charges_and_volumes_in_HSE06": "C +1.47 e and 4.8 Å³; C +1.26 e and 4.1 Å³; the perfect host's N -2.39 e and 15.7 Å³; the perfect host's Si +3.19 e and 3.2 Å³", "elastic_dipole_eV": {"HSE06": [-25.7, -9.8, -40.1, 0.0, 0.0, 4.1], "DD-r²SCAN": [-26.3, -10.1, -41.1, 0.0, 0.0, 4.3], "r²SCAN": [-25.0, -9.3, -39.1, 0.0, 0.0, 4.1]}, "relaxation_volume_Å3": {"HSE06": -15.4, "DD-r²SCAN": -15.1, "r²SCAN": -15.1}, "relaxation_volume_with_the_Fermi_level_at_the_conduction_band_Å3": {"HSE06": -13.2, "DD-r²SCAN": -12.8, "r²SCAN": -12.8}, "slopes_of_the_formation_energy": {"meV_per_%_of_biaxial_strain": {"(0 0 1)": {"HSE06": 192, "DD-r²SCAN": 198, "r²SCAN": 187}}, "meV_per_%_of_strain_under_uniaxial_stress": {"[1 0 0]": {"HSE06": 168, "DD-r²SCAN": 172, "r²SCAN": 166}, "[1 1 0]": {"HSE06": -51, "DD-r²SCAN": -54, "r²SCAN": -52}, "[0 1 0]": {"HSE06": 49, "DD-r²SCAN": 53, "r²SCAN": 48}}}}, {"charge": 0, "net_spin_μB": 0, "structure_in_HSE06": {"point_group_within_0.1_Å": "1", "in_words": "One C has 3 N at 1.36 to 1.41 Å, and lies 0.66 Å from a site of Si, which in the perfect crystal has 4 neighbours at a mean 1.73 Å. One C has 1 N at 1.27 Å and 2 N at 1.45 to 1.49 Å, and lies 0.50 Å from a site of Si, which in the perfect crystal has 4 neighbours at a mean 1.73 Å. The host's other largest moves are N by 0.43 Å, N by 0.32 Å and N by 0.32 Å.", "nearest_atoms_Å": ["C -0.74 -1.64 -0.18", "C 0.75 1.64 0.18", "N -0.36 1.05 0.01", "N 0.61 -1.77 -0.18", "N -1.44 -1.62 -1.39", "N -1.44 -1.63 1.04", "N 0.90 3.05 -0.10", "N 1.72 1.09 1.17"]}, "Bader_charges_and_volumes_in_HSE06": "C +1.46 e and 4.9 Å³; C +1.51 e and 4.2 Å³", "elastic_dipole_eV": {"HSE06": [-18.5, -8.6, -20.8, 3.4, -3.4, 0.6], "DD-r²SCAN": [-19.0, -9.0, -21.5, 3.5, -3.5, 0.7], "r²SCAN": [-18.2, -8.5, -20.8, 3.1, -3.2, 0.7]}, "relaxation_volume_Å3": {"HSE06": -9.9, "DD-r²SCAN": -9.7, "r²SCAN": -9.9}, "slopes_of_the_formation_energy": {"meV_per_%_of_biaxial_strain": {"(0 0 1)": {"HSE06": 186, "DD-r²SCAN": 194, "r²SCAN": 184}}, "meV_per_%_of_strain_under_uniaxial_stress": {"[1 0 0]": {"HSE06": 124, "DD-r²SCAN": 127, "r²SCAN": 123}, "[1 1 0]": {"HSE06": 11, "DD-r²SCAN": 12, "r²SCAN": 9}, "[0 1 0]": {"HSE06": 26, "DD-r²SCAN": 28, "r²SCAN": 28}}}}, {"charge": -2, "net_spin_μB": 0, "structure_in_HSE06": {"point_group_within_0.1_Å": "m", "in_words": "One C lies between the sites, with 3 N at 1.44 to 1.49 Å and 1 C at 1.53 Å. A second has the same distances. A site of Si, which in the perfect crystal has 4 neighbours at a mean 1.73 Å, is empty, with 3 N at 1.61 to 1.64 Å and 1 N at 1.88 Å from its middle. A second has the same distances.", "nearest_atoms_Å": ["C 0.01 -0.26 -0.77", "C 0.01 -0.26 0.77", "N 0.03 0.96 0.00", "N 1.23 -0.80 -1.36", "N 1.23 -0.80 1.36", "N -1.26 -0.79 -1.35", "N -1.26 -0.79 1.35", "N 0.08 1.27 3.03", "N 0.06 1.27 -3.03"]}, "Bader_charges_and_volumes_in_HSE06": "C +1.00 e and 4.5 Å³; C +1.00 e and 4.5 Å³", "elastic_dipole_eV": {"HSE06": [-27.0, -9.6, 0.4, 0.0, 0.0, -0.3], "DD-r²SCAN": [-27.5, -9.7, 0.4, 0.0, 0.0, -0.4], "r²SCAN": [-25.7, -8.7, 0.8, 0.0, 0.0, -0.3]}, "relaxation_volume_Å3": {"HSE06": -7.8, "DD-r²SCAN": -7.6, "r²SCAN": -7.3}, "relaxation_volume_with_the_Fermi_level_at_the_conduction_band_Å3": {"HSE06": -12.2, "DD-r²SCAN": -12.1, "r²SCAN": -12.0}, "slopes_of_the_formation_energy": {"meV_per_%_of_biaxial_strain": {"(0 0 1)": {"HSE06": 368, "DD-r²SCAN": 374, "r²SCAN": 347}}, "meV_per_%_of_strain_under_uniaxial_stress": {"[1 0 0]": {"HSE06": 230, "DD-r²SCAN": 234, "r²SCAN": 221}, "[1 1 0]": {"HSE06": 48, "DD-r²SCAN": 50, "r²SCAN": 44}, "[0 1 0]": {"HSE06": 40, "DD-r²SCAN": 40, "r²SCAN": 36}}}}], "levels": [{"transition": "(+1/0)", "above_the_valence_band_eV": {"HSE06": 1.34, "DD-r²SCAN": 1.99, "r²SCAN": 0.66}, "growth_of_its_distance_from_the_valence_band_meV_per_GPa": {"HSE06": 34, "DD-r²SCAN": 33, "r²SCAN": 33}, "growth_of_its_distance_from_the_conduction_band_meV_per_GPa": {"HSE06": -21, "DD-r²SCAN": -19, "r²SCAN": -18}}, {"transition": "(0/-2)", "notes": ["These charges' lowest forms are different centres, on unlike sites, along unlike axes or with their parts exchanged. So this level and its shifts hold only if the defect can move from one to the other."], "above_the_valence_band_eV": {"HSE06": 3.21, "DD-r²SCAN": 3.76, "r²SCAN": 2.63}, "growth_of_its_distance_from_the_valence_band_meV_per_GPa": {"HSE06": 6, "DD-r²SCAN": 7, "r²SCAN": 8}, "growth_of_its_distance_from_the_conduction_band_meV_per_GPa": {"HSE06": 7, "DD-r²SCAN": 7, "r²SCAN": 7}}], "agreement_of_the_methods": "Each of the defect's volumes and slopes has 3 methods. Of the 21 that aren't close to zero, they agree on every sign, and their range is a median 6% of the largest size. They agree on the order of the charges' volumes.", "series_in_HSE06": {"hydrostatic_pressure": {"volume_change_%": [-1.5, 0.0, 1.5], "pressure_GPa": [3.96, 0.0, -3.74], "band_gap_eV": [5.837, 5.784, 5.731], "charge_+1": {"change_in_formation_energy_meV": [-378, 0, 358], "the_same_at_the_conduction_band_meV": [-325, 0, 305], "mean_distance_from_C_to_its_3_nearest_N_Å": [1.381, 1.385, 1.39], "mean_distance_from_C_to_its_4_nearest_N_Å": [1.498, 1.505, 1.512]}, "charge_0": {"change_in_formation_energy_meV": [-252, 0, 223], "mean_distance_from_C_to_its_3_nearest_N_Å": [1.383, 1.387, 1.392], "mean_distance_from_C_to_its_1_nearest_N_Å": [1.27, 1.268, 1.266]}, "charge_-2": {"change_in_formation_energy_meV": [-200, 0, 178], "mean_distance_from_C_to_its_3_nearest_N_Å": [1.458, 1.465, 1.472]}, "(+1/0)_above_the_valence_band_eV": [1.47, 1.344, 1.209], "(0/-2)_between_different_centres_above_the_valence_band_eV": [3.236, 3.209, 3.187]}, "biaxial_strain_on_(0 0 1)": {"strain_%": [-2.0, -1.0, 0.0, 1.0, 2.0], "stress_GPa": [-12.24, -6.02, 0.0, 5.8, 11.34], "volume_change_per_unit_strain": 1.59, "band_gap_eV": [5.433, 5.61, 5.784, 5.918, 5.763], "rise_of_the_valence_top_beyond_its_mean_slope_meV": [2, 1, 0, 1, 4], "charge_+1": {"change_in_formation_energy_meV": [-455, -209, 0, 171, 305], "the_same_at_the_conduction_band_meV": [-806, -383, 0, 305, 284], "mean_distance_from_C_to_its_3_nearest_N_Å": [1.379, 1.382, 1.385, 1.388, 1.391], "mean_distance_from_C_to_its_4_nearest_N_Å": [1.491, 1.498, 1.505, 1.512, 1.518]}, "charge_0": {"change_in_formation_energy_meV": [-466, -210, 0, 162, 277], "mean_distance_from_C_to_its_3_nearest_N_Å": [1.382, 1.384, 1.387, 1.39, 1.393], "mean_distance_from_C_to_its_1_nearest_N_Å": [1.269, 1.268, 1.268, 1.267, 1.267]}, "charge_-2": {"change_in_formation_energy_meV": [-811, -386, 0, 348, 653], "mean_distance_from_C_to_its_3_nearest_N_Å": [1.446, 1.456, 1.465, 1.475, 1.484]}, "(+1/0)_above_the_valence_band_eV": [1.333, 1.343, 1.344, 1.335, 1.316], "(0/-2)_between_different_centres_above_the_valence_band_eV": [3.037, 3.121, 3.209, 3.302, 3.397]}, "uniaxial_stress_along_[1 0 0]_unless_another_is_named": {"strain_%": [-1.0, 0.0, 1.0], "stress_GPa": [-3.38, 0.0, 3.43], "volume_change_per_unit_strain": 0.46, "band_gap_eV": [5.732, 5.784, 5.831], "charge_+1": {"direction": ["[1 0 0]", null, "[1 1 0]"], "change_in_formation_energy_meV": [-165, 0, -56], "the_same_at_the_conduction_band_meV": [-217, 0, -9], "mean_distance_from_C_to_its_3_nearest_N_Å": [1.382, 1.385, 1.385], "mean_distance_from_C_to_its_4_nearest_N_Å": [1.503, 1.505, 1.505]}, "charge_0": {"direction": ["[1 0 0]", null, "[1 1 0]"], "change_in_formation_energy_meV": [-122, 0, 6], "mean_distance_from_C_to_its_3_nearest_N_Å": [1.384, 1.387, 1.387], "mean_distance_from_C_to_its_1_nearest_N_Å": [1.268, 1.268, 1.267]}, "charge_-2": {"direction": ["[1 0 0]", null, "[0 1 0]"], "change_in_formation_energy_meV": [-230, 0, 32], "mean_distance_from_C_to_its_3_nearest_N_Å": [1.462, 1.465, 1.468]}, "(+1/0)_above_the_valence_band_eV": [1.387, 1.344, 1.406], "(0/-2)_between_different_centres_above_the_valence_band_eV": [3.156, 3.209, 3.223]}}, "run_times": ["HSE06 relaxation and search for lower states of the perfect supercell, in the DFT code (168 atoms): 25 s on one H200.", "HSE06 relaxation and search for lower states, in the DFT code, 3 runs (168 atoms): 24 s each on one H100.", "HSE06 relaxations and searches for lower states under strain of the perfect supercell, in the DFT code, 4 runs (168 atoms): 36 to 72 s each on one H200.", "HSE06 relaxations and searches for lower states under strain of the perfect supercell, in the DFT code (168 atoms): 38 s on one H100.", "HSE06 relaxations and searches for lower states under strain, in the DFT code, 3 runs (168 atoms): 134 to 140 s each on one H100.", "DD-r²SCAN relaxation and search for lower states of the perfect supercell, in the DFT code (168 atoms): 33 s on one H100.", "DD-r²SCAN relaxation and search for lower states, in the DFT code, 3 runs (168 atoms): 31 to 33 s each on one H100.", "r²SCAN relaxation and search for lower states of the perfect supercell, in the DFT code (168 atoms): 95 s on 8 vCPUs (AMD EPYC).", "r²SCAN relaxation and search for lower states, in the DFT code, 3 runs (168 atoms): 136 to 218 s each on 8 vCPUs (AMD EPYC 9755, Intel Xeon)."]}